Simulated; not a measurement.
{"series": "The (111) films of PtAl (B20) whose faces are the two unlike sides of one cut, with the upper ending in Pt that, as cut, lies 0.87 Å above the next layer, of Al", "what_changes": "the thickness", "about": "These values are gathered from the members' own records, and the series may have further members that aren't given here. A pair of members is compared in the methods that have both. The methods disagree on it if two put it in opposite orders, each by more than any stated margin, and it's otherwise too close to tell if one is within that margin. Signs are counted likewise. A percentage is null where the mean size is within the margin. Agreement between methods doesn't show that they're right.", "quantities": [{"quantity": "the ballistic conductance per area along [10-1], in 1/(fΩ m²)", "methods_and_checks": ["Plane-wave DFT in VASP, for perfect, free-standing cuts through the crystal, relaxed in r²SCAN in their shortest repeat, and scaled to each other method's lattice. PBEsol+SOC has spin–orbit coupling. Sizes are nominal. The ballistic conductance counts the open channels at 300 K, and isn't a resistivity. It hasn't been checked against measurements."], "members": [{"member": "0.56 nm, of Al8Pt8", "r²SCAN": 0.459, "PBEsol": 0.46, "RPBE": 0.462, "PBEsol+SOC": 0.386}, {"member": "0.84 nm, of Al12Pt12", "r²SCAN": 0.322, "PBEsol": 0.31, "RPBE": 0.307, "PBEsol+SOC": 0.255}, {"member": "1.13 nm, of Al16Pt16", "r²SCAN": 0.209, "PBEsol": 0.216, "RPBE": 0.225, "PBEsol+SOC": 0.2}, {"member": "1.69 nm, of Al24Pt24", "r²SCAN": 0.191, "PBEsol": 0.192, "RPBE": 0.199, "PBEsol+SOC": 0.177}], "agreement": {"margin": 0.006, "all methods": {"on_each_member's_sign": {"agree": 4, "disagree": 0}, "on_each_pair's_order": {"agree": 6, "disagree": 0}}, "PBEsol against r²SCAN": {"on_each_member's_sign": {"agree": 4, "disagree": 0}, "on_each_pair's_order": {"agree": 6, "disagree": 0}, "mean_difference": -0.00075, "mean_absolute_difference_as_percent_of_the_mean_size": 1.8, "mean_absolute_difference_in_changes_between_members_as_percent_of_their_mean_size": 6.2}, "RPBE against r²SCAN": {"on_each_member's_sign": {"agree": 4, "disagree": 0}, "on_each_pair's_order": {"agree": 6, "disagree": 0}, "mean_difference": 0.003, "mean_absolute_difference_as_percent_of_the_mean_size": 3.6, "mean_absolute_difference_in_changes_between_members_as_percent_of_their_mean_size": 10.7}, "PBEsol+SOC against r²SCAN": {"on_each_member's_sign": {"agree": 4, "disagree": 0}, "on_each_pair's_order": {"agree": 6, "disagree": 0}, "mean_difference": -0.0408, "mean_absolute_difference_as_percent_of_the_mean_size": 13.8, "mean_absolute_difference_in_changes_between_members_as_percent_of_their_mean_size": 26.7}}}, {"quantity": "the ballistic conductance per area along [1-21], in 1/(fΩ m²)", "methods_and_checks": ["Plane-wave DFT in VASP, for perfect, free-standing cuts through the crystal, relaxed in r²SCAN in their shortest repeat, and scaled to each other method's lattice. PBEsol+SOC has spin–orbit coupling. Sizes are nominal. The ballistic conductance counts the open channels at 300 K, and isn't a resistivity. It hasn't been checked against measurements."], "members": [{"member": "0.56 nm, of Al8Pt8", "r²SCAN": 0.452, "PBEsol": 0.452, "RPBE": 0.454, "PBEsol+SOC": 0.383}, {"member": "0.84 nm, of Al12Pt12", "r²SCAN": 0.319, "PBEsol": 0.306, "RPBE": 0.301, "PBEsol+SOC": 0.257}, {"member": "1.13 nm, of Al16Pt16", "r²SCAN": 0.214, "PBEsol": 0.22, "RPBE": 0.229, "PBEsol+SOC": 0.204}, {"member": "1.69 nm, of Al24Pt24", "r²SCAN": 0.193, "PBEsol": 0.194, "RPBE": 0.203, "PBEsol+SOC": 0.18}], "agreement": {"margin": 0.006, "all methods": {"on_each_member's_sign": {"agree": 4, "disagree": 0}, "on_each_pair's_order": {"agree": 6, "disagree": 0}}, "PBEsol against r²SCAN": {"on_each_member's_sign": {"agree": 4, "disagree": 0}, "on_each_pair's_order": {"agree": 6, "disagree": 0}, "mean_difference": -0.0015, "mean_absolute_difference_as_percent_of_the_mean_size": 1.7, "mean_absolute_difference_in_changes_between_members_as_percent_of_their_mean_size": 6.6}, "RPBE against r²SCAN": {"on_each_member's_sign": {"agree": 4, "disagree": 0}, "on_each_pair's_order": {"agree": 6, "disagree": 0}, "mean_difference": 0.00225, "mean_absolute_difference_as_percent_of_the_mean_size": 3.8, "mean_absolute_difference_in_changes_between_members_as_percent_of_their_mean_size": 12.1}, "PBEsol+SOC against r²SCAN": {"on_each_member's_sign": {"agree": 4, "disagree": 0}, "on_each_pair's_order": {"agree": 6, "disagree": 0}, "mean_difference": -0.0385, "mean_absolute_difference_as_percent_of_the_mean_size": 13.1, "mean_absolute_difference_in_changes_between_members_as_percent_of_their_mean_size": 25.6}}}, {"quantity": "the excess energy over the bulk and any surplus element, for the nominal surface, as a mean of both faces, in J/m²", "methods_and_checks": ["Plane-wave DFT in VASP, for perfect, free-standing cuts through the crystal, relaxed in r²SCAN in their shortest repeat, and scaled to each other method's lattice. PBEsol+SOC has spin–orbit coupling. Sizes are nominal. The ballistic conductance counts the open channels at 300 K, and isn't a resistivity. It hasn't been checked against measurements."], "members": [{"member": "0.56 nm, of Al8Pt8", "r²SCAN": 1.92, "PBEsol": 2.01, "RPBE": 1.56}, {"member": "0.84 nm, of Al12Pt12", "r²SCAN": 2.02, "PBEsol": 2.1, "RPBE": 1.64}, {"member": "1.13 nm, of Al16Pt16", "r²SCAN": 2.04, "PBEsol": 2.12, "RPBE": 1.66}, {"member": "1.69 nm, of Al24Pt24", "r²SCAN": 2.05, "PBEsol": 2.13, "RPBE": 1.67}], "agreement": {"margin": 0.03, "all methods": {"on_each_member's_sign": {"agree": 4, "disagree": 0}, "on_each_pair's_order": {"agree": 3, "disagree": 0, "too_close_to_tell": 3}}, "PBEsol against r²SCAN": {"on_each_member's_sign": {"agree": 4, "disagree": 0}, "on_each_pair's_order": {"agree": 3, "disagree": 0, "too_close_to_tell": 3}, "mean_difference": 0.0825, "mean_absolute_difference_as_percent_of_the_mean_size": 4.1, "mean_absolute_difference_in_changes_between_members_as_percent_of_their_mean_size": 7.3}, "RPBE against r²SCAN": {"on_each_member's_sign": {"agree": 4, "disagree": 0}, "on_each_pair's_order": {"agree": 3, "disagree": 0, "too_close_to_tell": 3}, "mean_difference": -0.375, "mean_absolute_difference_as_percent_of_the_mean_size": 18.7, "mean_absolute_difference_in_changes_between_members_as_percent_of_their_mean_size": 14.6}}}]}